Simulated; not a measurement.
{"material": "Cmc2₁ MoP₂(021) on P4₂/m La₂Pd₂O₅(111)", "family": "metals on semiconductors and insulators", "design": {"substrate": "La2Pd2O5", "film": "MoP2", "fit": 1}, "method": "One abrupt interface between two stoichiometric slabs in vacuum, at 0 K, with the film strained to the substrate. Indices are on the axes of each space group's standard setting. Each crystal was relaxed beforehand in r²SCAN+rVV10 in VASP. The learned potential PET-MAD ranked its faces and endings, and with D3 chose the arrangement, and but for magnetic metals and some other magnets set the film's thinning and inner displacements and each slab's far face, which DFT holds as they are. r²SCAN+rVV10 in our DFT code (PAW, 480 eV, dipole correction) relaxed up to 6 Å on each side of the interface, and the same atoms of each slab alone, for up to three pairs of endings. The values are those of the pair with the highest work of separation less the cost of its two cuts, which is the potential's less what the bare slabs gain in DFT. Band edges are those of the unstrained bulk crystals in HSE06, plus any spin–orbit shift from r²SCAN in VASP, lined up by the atoms' potentials in each slab's middle, and followed to the interface along any field there.", "check_against_measurements": {"summary": "The barriers were compared with published measurements on 249 pairs, whatever face was measured and with a pair's two barriers related by its measured gap, and were 0.45 eV off for electrons and 0.53 for holes (root mean square), with the largest misses on wide gaps. Their differences between two substrates under one metal beat predicting none, though for electrons only narrowly without the gaps of over 5 eV, but those between two metals on one substrate didn't: they were 0.44 eV off against 0.38, though 70% of those measured at 0.2 eV or more had the right sign. The works were compared with those of 62 pairs, mostly from liquid drops on ceramics or glass and then raised by 28% (the median by which the solid metals' calculated surface energies exceed their liquids' measured surface tensions), and were 0.76 J/m² too high on average, most of all on nitrides, SiC and diamond, and their differences were worse than predicting none (1.04 against 0.54 J/m²). The dipole is unchecked. Where two metals' barriers were calculated to differ by 0.65 eV or more, the measured difference was typically a third of that, so a ranking of metals is the calculation's, and may not hold in real contacts. The 25 electron barriers that were calculated at 0.6 eV or less, with 1.5 eV or more for holes, were 0.5 eV too low on average. About a fifth of the library was added after this comparison: most of its magnets, ordered alloys and semimetals, every crystal of over 24 atoms, and those with Pr, Nd or a noble gas. Eleven electron barriers with those metals, seven of them Cr's, were then 0.77 eV off, or 0.43 without Cr on BN, which was 2.2 eV too low. Three more were stopped unfinished.", "properties": {"electron barrier": {"bar": "missed, with an error in a change of substrate of 0.63 eV, against a bar of 0.40 and 1.31 for predicting no change", "least_change_taken_as_resolved": "0.65 eV"}, "hole barrier": {"bar": "missed, with an error in a change of substrate of 0.80 eV, against a bar of 0.40 and 1.71 for predicting no change", "least_change_taken_as_resolved": "0.8 eV"}}, "failed": {"a barrier's change between two metals on one substrate": "an error of 0.44 eV, against a bar of 0.40 and 0.38 for predicting no change", "work of separation": "an error in a change of 1.04 J/m², against a bar of 0.45 and 0.54 for predicting no change"}}, "known_limit": "Against measurements of liquid metals on crystals with a gap, this method's works of separation did worse than predicting no change. They are those of ideal, clean faces, and can be many times the measured ones, above all on diamond, SiC and nitrides.", "warnings": ["Nothing tests how far the two crystals would react in time, or whether this interface could be grown. Other faces, endings or oxygen contents can give very different values."], "caution": "Some of these results are doubtful; see the notes after them.", "substrate": {"formula": "La2Pd2O5", "space_group": "P4_2/m", "lattice_lengths_A": [6.678, 6.678, 5.611], "face": "(111)", "cells_in_the_ending": 1, "outer_planes_before_relaxing": "PdO, PdO at 0.5 Å, O at 0.8 Å, La₂O at 1.1 Å (the cut goes through a plane of PdO₂, and leaves it partly filled, with PdO)", "on_the_relaxed_bare_face": "each element's outermost atom lies at a depth of 0.0 Å for O, 0.3 Å for Pd and 1.0 Å for La", "hse06_gap_eV": 2.86, "r2scan_rvv10_gap_without_spin_orbit_coupling_eV": 1.48, "spin_orbit_coupling_included": true, "bare_ionisation_energy_eV": 5.64, "bare_electron_affinity_eV": 2.78}, "film": {"formula": "MoP2", "space_group": "Cmc2_1", "lattice_lengths_A": [3.156, 11.183, 4.99], "face": "(021)", "cells_in_the_ending": 1, "outer_planes_before_relaxing": "P, Mo at 0.8 Å, Mo at 1.2 Å, P at 1.6 Å", "on_the_relaxed_bare_face": "each element's outermost atom lies at a depth of 0.0 Å for P and 0.8 Å for Mo", "note": "The lattice lengths are the unstrained crystal's, and the bare levels the strained film's.", "bare_work_function_eV": 4.78}, "fit": "3 cells of MoP₂(021) on 1 of La₂Pd₂O₅(111), with [31-2] along [01-1], in 69.3 Å² and 198 atoms; the film is strained by −0.2% and −2.1% in the plane and +0.7% along its normal", "values": {"electron_barrier_eV": 0.94, "hole_barrier_eV": 1.92, "work_of_separation_J_per_m2": 1.98, "shortest_distance_across_A": 1.62, "interface_dipole_eV": 1.06}, "standard_errors": {}, "definitions": {"electron_barrier_eV": "The substrate's conduction edge less the Fermi level.", "hole_barrier_eV": "The Fermi level less the substrate's valence edge.", "work_of_separation_J_per_m2": "The energy to part the interface into two relaxed slabs, with the film still strained.", "shortest_distance_across_A": "The shortest distance between an atom of the substrate and one of the film.", "interface_dipole_eV": "How far joining raises the film's levels against the substrate's, from where a common vacuum level puts them."}, "search": ["the learned potential PET-MAD, with D3's dispersion, relaxed 48 placings of 3 pairs of endings, and has a work of separation of 2.05 J/m² for this one", "La₂Pd₂O₅ ends, before relaxing and in one cell of its face, in PdO, PdO at 0.5 Å, O at 0.8 Å, La₂O at 1.1 Å (the cut goes through a plane of PdO₂, and leaves it partly filled, with PdO)", "MoP₂ ends, before relaxing and in one cell of its face, in P, Mo at 0.8 Å, Mo at 1.2 Å, P at 1.6 Å"], "other_endings": ["in the same DFT with La₂Pd₂O₅ ending in PdO, O at 0.4 Å, PdO at 1.3 Å, La₂O at 1.8 Å (the cut goes through a plane of PdO₂, and leaves it partly filled, with PdO), which ranks 0.17 J/m² behind: electron barrier 1.55 eV, hole barrier 1.31 eV, dipole +0.11 eV and work of separation 1.85 J/m², with a bare ionisation energy of 5.99 eV for La₂Pd₂O₅ and P–O nearest across (its joined cell's furthest atom, of O, moved 0.89 Å)", "in the same DFT with La₂Pd₂O₅ ending in LaO, LaO at 0.4 Å, PdO at 0.8 Å, PdO at 1.2 Å, which ranks 0.41 J/m² behind: electron barrier 0.80 eV, hole barrier 2.06 eV, dipole +1.99 eV and work of separation 1.63 J/m², with a bare ionisation energy of 4.85 eV for La₂Pd₂O₅ and P–O nearest across (its joined cell's furthest atom, of O, moved 0.93 Å; less sure, for a field in a slab and states deep in a bare slab's gap)"], "bonding": "shortest distance across 1.62 Å (P–O, the film's atom first); contacts within 1.17 times their covalent radii and 0.7 Å of both atoms' shortest: P–O 1.4 per nm² at 1.62 Å, Mo–O 2.9 per nm² at 1.98–2.02 Å, P–Pd 2.9 per nm² at 2.32–2.69 Å, Mo–Pd 2.9 per nm² at 3.05–3.10 Å, Mo–La 2.9 per nm² at 3.41–3.90 Å, P–La 1.4 per nm² at 3.56 Å", "structure": {"cell_A": [[8.722, 0.0, 0.0], [-3.609, 7.94, 0.0], [0.0, 0.0, 53.76]], "symbols": "O Pd O Pd O La O La O O La O La O Pd O Pd O O Pd O Pd O La O La O O La O La O Pd O Pd O O Pd O Pd O La O La O O La O La O Pd O Pd O O Pd O Pd O La O La O O La O La O Pd O Pd O O Pd O Pd O La O La O O La O La O Pd O Pd O O Pd O Pd O La O La O O La O La O Pd O Pd O O Pd O Pd O La O La O O La O La O Pd O Pd O P P P Mo Mo P P P P Mo Mo P P P P Mo Mo P P P P Mo Mo P P P P Mo Mo P P P P Mo Mo P P P P Mo Mo P P P P Mo Mo P P P P Mo Mo P P P P Mo Mo P P P P Mo Mo P P P P Mo Mo P", "substrate_atoms": 126, "positions_from_the_learned_potential_A": [[2.8, 5.79, 6.9], [4.21, 4.44, 7.15], [5.64, 3.04, 7.29], [0.96, 5.57, 7.55], [8.48, 0.26, 7.55], [-0.77, 2.57, 7.87], [-0.98, 5.25, 7.98], [-1.78, 7.69, 8.12], [1.83, 2.18, 8.31], [0.89, 7.36, 8.65], [4.4, 1.97, 8.93], [3.74, 4.33, 9.12], [3.4, 7.01, 8.89], [6.67, 1.37, 9.38], [1.82, 3.84, 9.5], [5.8, 6.36, 9.79], [-1.4, 4.97, 9.94], [-0.08, 3.44, 10.11], [2.73, 0.41, 10.44], [0.53, 6.92, 10.61], [1.97, 5.47, 10.75], [-2.76, 7.91, 11.08], [4.82, 2.52, 11.19], [4.44, 4.84, 11.51], [4.05, 7.47, 11.55], [7.06, 1.94, 11.6], [-1.81, 4.57, 11.9], [0.91, 1.63, 12.27], [0.76, 4.25, 12.55], [0.15, 6.67, 12.63], [3.36, 1.37, 12.65], [3.01, 3.68, 12.98], [-1.77, 6.22, 13.11], [5.81, 0.73, 13.39], [3.69, 7.25, 13.54], [5.05, 5.76, 13.75], [-0.84, 2.76, 14.02], [0.53, 1.27, 14.23], [-1.6, 7.79, 14.38], [5.98, 2.3, 14.66], [1.2, 4.84, 14.79], [0.85, 7.15, 15.13], [4.06, 1.85, 15.14], [3.45, 4.27, 15.22], [3.3, 6.89, 15.5], [6.02, 3.95, 15.88], [-2.85, 6.57, 16.16], [0.15, 1.05, 16.24], [-0.24, 3.69, 16.26], [-0.6, 6.0, 16.6], [6.95, 0.6, 16.73], [2.2, 3.05, 17.0], [3.69, 1.64, 17.15], [5.05, 0.15, 17.36], [4.27, 5.08, 17.64], [5.64, 3.59, 17.85], [7.12, 2.18, 17.99], [2.37, 4.63, 18.27], [-2.41, 7.17, 18.4], [0.85, 1.53, 18.74], [0.45, 4.18, 18.76], [-0.16, 6.6, 18.84], [3.3, 1.27, 19.11], [2.41, 6.28, 19.5], [5.87, 0.96, 19.77], [5.26, 3.38, 19.85], [4.87, 6.02, 19.87], [8.12, 0.39, 20.21], [3.34, 2.92, 20.34], [-1.41, 5.37, 20.62], [0.08, 3.96, 20.76], [1.44, 2.47, 20.98], [0.66, 7.4, 21.25], [2.03, 5.91, 21.46], [3.51, 4.5, 21.61], [-1.24, 6.95, 21.89], [6.32, 1.55, 22.01], [5.96, 3.86, 22.35], [5.56, 6.5, 22.37], [-0.16, 0.98, 22.45], [-0.31, 3.6, 22.73], [2.41, 0.66, 23.11], [2.26, 3.28, 23.39], [1.65, 5.7, 23.47], [4.87, 0.4, 23.48], [4.51, 2.71, 23.82], [-0.27, 5.25, 23.95], [3.7, 7.7, 24.23], [5.19, 6.29, 24.38], [-2.17, 4.8, 24.59], [0.66, 1.79, 24.86], [2.03, 0.3, 25.07], [-0.1, 6.83, 25.22], [7.49, 1.34, 25.5], [2.71, 3.87, 25.63], [2.35, 6.18, 25.96], [5.56, 0.88, 25.98], [4.96, 3.3, 26.06], [4.81, 5.94, 26.34], [-1.16, 3.02, 26.63], [-1.34, 5.63, 26.99], [1.67, 0.09, 27.09], [1.27, 2.68, 27.12], [0.9, 5.04, 27.5], [4.88, 7.57, 27.58], [3.67, 2.03, 27.93], [5.16, 0.63, 27.97], [2.97, 7.16, 28.18], [5.72, 4.11, 28.38], [7.14, 2.65, 28.57], [-0.08, 1.18, 28.9], [3.82, 3.7, 29.1], [-1.05, 6.21, 29.3], [2.43, 0.57, 29.83], [1.96, 3.16, 29.63], [1.26, 5.5, 29.74], [4.81, 0.12, 29.89], [3.78, 5.51, 30.24], [7.17, 0.07, 30.44], [6.74, 2.48, 30.48], [6.12, 5.02, 30.59], [-2.21, 7.11, 31.79], [4.89, 2.17, 31.23], [-0.24, 4.28, 31.42], [1.36, 2.97, 31.79], [3.0, 1.74, 31.97], [2.25, 4.27, 46.77], [0.44, 5.43, 46.86], [4.77, 2.65, 45.56], [2.39, 2.31, 45.3], [-0.27, 4.02, 44.87], [2.03, 4.41, 44.06], [-0.27, 5.9, 43.28], [3.26, 1.75, 43.03], [2.08, 4.37, 41.93], [-0.33, 4.06, 41.59], [4.03, 3.12, 41.1], [-0.68, 6.16, 40.33], [2.32, 2.36, 39.5], [0.52, 3.51, 39.3], [-0.65, 6.13, 38.18], [3.95, 3.18, 37.85], [1.32, 4.88, 37.39], [1.91, 2.63, 36.59], [-0.43, 4.14, 35.83], [4.79, 2.63, 35.59], [1.95, 2.62, 34.42], [1.21, 4.96, 34.26], [3.89, 1.29, 33.71], [-0.76, 4.38, 32.96], [0.55, 1.62, 46.77], [-1.27, 2.79, 46.86], [3.07, 0.0, 45.56], [-2.93, 7.6, 45.3], [6.75, 1.38, 44.87], [0.33, 1.76, 44.06], [6.75, 3.25, 43.28], [-2.05, 7.04, 43.03], [0.38, 1.72, 41.93], [6.69, 1.42, 41.59], [2.33, 0.47, 41.1], [6.34, 3.51, 40.33], [-3.0, 7.66, 39.5], [7.54, 0.86, 39.3], [6.37, 3.5, 38.18], [2.24, 0.53, 37.84], [-0.39, 2.23, 37.38], [-3.42, 7.92, 36.57], [6.58, 1.47, 35.84], [-0.56, 7.91, 35.53], [-3.4, 7.89, 34.39], [-0.46, 2.31, 34.25], [-1.43, 6.66, 33.54], [6.19, 1.71, 33.07], [3.96, 6.92, 46.77], [5.75, 0.14, 46.86], [-2.25, 5.3, 45.56], [4.09, 4.96, 45.3], [1.44, 6.67, 44.87], [3.74, 7.06, 44.06], [5.04, 0.6, 43.28], [4.97, 4.39, 43.03], [3.79, 7.02, 41.93], [1.38, 6.71, 41.59], [5.74, 5.77, 41.1], [4.63, 0.87, 40.33], [4.02, 5.01, 39.5], [2.22, 6.15, 39.3], [4.67, 0.84, 38.18], [5.65, 5.83, 37.83], [3.02, 7.51, 37.39], [3.6, 5.27, 36.53], [1.24, 6.78, 35.84], [-2.22, 5.3, 35.53], [3.67, 5.21, 34.3], [2.88, 7.58, 34.26], [5.65, 3.93, 33.78], [0.97, 6.96, 32.8]], "relaxed_positions_A": [[2.8, 5.79, 6.9], [4.21, 4.44, 7.15], [5.64, 3.04, 7.29], [0.96, 5.57, 7.55], [8.48, 0.26, 7.55], [-0.77, 2.57, 7.87], [-0.98, 5.25, 7.98], [-1.78, 7.69, 8.12], [1.83, 2.18, 8.31], [0.89, 7.36, 8.65], [4.4, 1.97, 8.93], [3.74, 4.33, 9.12], [3.4, 7.01, 8.89], [6.67, 1.37, 9.38], [1.82, 3.84, 9.5], [5.8, 6.36, 9.79], [-1.4, 4.97, 9.94], [-0.08, 3.44, 10.11], [2.73, 0.41, 10.44], [0.53, 6.92, 10.61], [1.97, 5.47, 10.75], [-2.76, 7.91, 11.08], [4.82, 2.52, 11.19], [4.44, 4.84, 11.51], [4.05, 7.47, 11.55], [7.06, 1.94, 11.6], [-1.81, 4.57, 11.9], [0.91, 1.63, 12.27], [0.76, 4.25, 12.55], [0.15, 6.67, 12.63], [3.36, 1.37, 12.65], [3.01, 3.68, 12.98], [-1.77, 6.22, 13.11], [5.81, 0.73, 13.39], [3.69, 7.25, 13.54], [5.05, 5.76, 13.75], [-0.84, 2.76, 14.02], [0.53, 1.27, 14.23], [-1.6, 7.79, 14.38], [5.98, 2.3, 14.66], [1.2, 4.84, 14.79], [0.85, 7.15, 15.13], [4.06, 1.85, 15.14], [3.45, 4.27, 15.22], [3.3, 6.89, 15.5], [6.02, 3.95, 15.88], [-2.85, 6.57, 16.16], [0.15, 1.05, 16.24], [-0.24, 3.69, 16.26], [-0.6, 6.0, 16.6], [6.95, 0.6, 16.73], [2.2, 3.05, 17.0], [3.69, 1.64, 17.15], [5.05, 0.15, 17.36], [4.27, 5.08, 17.64], [5.64, 3.59, 17.85], [7.12, 2.18, 17.99], [2.37, 4.63, 18.27], [-2.41, 7.17, 18.4], [0.85, 1.53, 18.74], [0.45, 4.18, 18.76], [-0.16, 6.6, 18.84], [3.3, 1.27, 19.11], [2.41, 6.28, 19.5], [5.87, 0.96, 19.77], [5.26, 3.38, 19.85], [4.87, 6.02, 19.87], [8.12, 0.39, 20.21], [3.34, 2.92, 20.34], [-1.41, 5.37, 20.62], [0.08, 3.96, 20.76], [1.44, 2.47, 20.98], [0.66, 7.4, 21.25], [2.03, 5.91, 21.46], [3.51, 4.5, 21.61], [-1.24, 6.95, 21.89], [6.32, 1.55, 22.01], [5.96, 3.86, 22.35], [5.56, 6.5, 22.37], [-0.16, 0.98, 22.45], [-0.31, 3.6, 22.73], [2.41, 0.66, 23.11], [2.26, 3.28, 23.39], [1.65, 5.7, 23.47], [4.87, 0.4, 23.48], [4.51, 2.71, 23.82], [-0.27, 5.25, 23.95], [3.7, 7.7, 24.23], [5.19, 6.29, 24.38], [-2.17, 4.8, 24.59], [0.66, 1.79, 24.86], [2.03, 0.3, 25.07], [-0.1, 6.83, 25.22], [7.49, 1.34, 25.5], [2.71, 3.87, 25.63], [2.35, 6.18, 25.96], [5.56, 0.88, 25.98], [4.96, 3.3, 26.06], [4.81, 5.94, 26.34], [-1.16, 3.01, 26.64], [-1.35, 5.64, 26.99], [1.67, 0.1, 27.09], [1.27, 2.69, 27.13], [0.9, 5.05, 27.51], [4.88, 7.58, 27.57], [3.68, 2.04, 27.94], [5.18, 0.63, 27.98], [2.96, 7.14, 28.18], [5.74, 4.11, 28.37], [7.15, 2.64, 28.58], [-0.07, 1.18, 28.89], [3.83, 3.7, 29.09], [-1.03, 6.23, 29.31], [2.45, 0.59, 29.84], [1.96, 3.18, 29.61], [1.27, 5.5, 29.73], [4.83, 0.14, 29.92], [3.78, 5.48, 30.23], [7.24, 0.06, 30.45], [6.77, 2.46, 30.5], [6.13, 5.04, 30.58], [-2.36, 7.14, 31.74], [4.87, 2.24, 31.26], [-0.25, 4.31, 31.53], [1.33, 3.01, 31.9], [2.97, 1.77, 31.99], [2.24, 4.3, 46.82], [0.43, 5.47, 46.92], [4.76, 2.69, 45.61], [2.37, 2.35, 45.35], [-0.28, 4.06, 44.93], [2.02, 4.45, 44.12], [-0.28, 5.93, 43.34], [3.25, 1.78, 43.09], [2.07, 4.41, 41.98], [-0.34, 4.1, 41.65], [4.02, 3.15, 41.16], [-0.69, 6.19, 40.39], [2.3, 2.4, 39.56], [0.5, 3.54, 39.35], [-0.66, 6.17, 38.23], [3.94, 3.22, 37.91], [1.3, 4.92, 37.43], [1.9, 2.67, 36.65], [-0.45, 4.18, 35.87], [4.78, 2.66, 35.63], [1.93, 2.69, 34.5], [1.18, 4.99, 34.27], [3.9, 1.4, 33.7], [-0.86, 4.42, 33.02], [0.53, 1.66, 46.82], [-1.28, 2.82, 46.92], [3.05, 0.04, 45.61], [-2.94, 7.64, 45.35], [6.74, 1.41, 44.93], [0.31, 1.8, 44.12], [6.74, 3.28, 43.34], [-2.06, 7.08, 43.09], [0.37, 1.76, 41.98], [6.68, 1.45, 41.65], [2.31, 0.51, 41.16], [6.32, 3.55, 40.39], [-3.01, 7.69, 39.56], [7.52, 0.9, 39.35], [6.36, 3.53, 38.23], [2.22, 0.56, 37.89], [-0.41, 2.27, 37.43], [-3.44, 7.95, 36.62], [6.55, 1.51, 35.87], [-0.56, 7.94, 35.54], [-3.42, 7.94, 34.47], [-0.46, 2.34, 34.28], [-1.5, 6.69, 33.51], [6.23, 1.73, 33.07], [3.94, 6.95, 46.82], [5.74, 0.18, 46.92], [-2.26, 5.33, 45.61], [4.08, 4.99, 45.35], [1.42, 6.71, 44.93], [3.72, 7.09, 44.12], [5.03, 0.64, 43.34], [4.95, 4.43, 43.09], [3.78, 7.05, 41.98], [1.37, 6.75, 41.65], [5.72, 5.8, 41.16], [4.62, 0.9, 40.39], [4.01, 5.05, 39.56], [2.21, 6.19, 39.35], [4.65, 0.88, 38.23], [5.63, 5.86, 37.88], [2.99, 7.55, 37.44], [3.58, 5.32, 36.56], [1.23, 6.82, 35.85], [-2.22, 5.33, 35.54], [3.64, 5.26, 34.34], [2.86, 7.63, 34.26], [5.62, 3.94, 33.76], [0.84, 7.05, 32.91]], "largest_force_eV_per_A": 0.025}, "notes_on_the_results": {"warnings": ["The slab of La₂Pd₂O₅ carries a field, by which its levels are put 0.21 eV lower at the interface than in its middle. The values are less sure for that.", "Alone, the slab of La₂Pd₂O₅ has states deep in its gap, as a face that isn't fully reconstructed does. Its bare levels, the dipole and the work may therefore be far from a real surface's, and so may the line-up where the crystals hardly bond."]}, "run_times": ["structure search with the learned potential PET-MAD and D3 (198 atoms): 551 s on 16 vCPUs (AMD EPYC).", "r²SCAN+rVV10 potentials and edges of a bulk crystal in our DFT code (18 atoms): 8 s on 16 vCPUs (AMD EPYC).", "HSE06 band edges of a bulk crystal in our DFT code (18 atoms): 20 s on 16 vCPUs (Intel Xeon).", "r²SCAN+rVV10 relaxation of a slab in our DFT code, 7 runs (72 to 198 atoms): 114 to 2,013 s each on 16 vCPUs (AMD EPYC, Intel Xeon).", "r²SCAN+rVV10 single point of a slab in our DFT code, 3 runs (198 atoms): 282 to 441 s each on 60 vCPUs (AMD EPYC, Intel Xeon).", "r²SCAN+rVV10 single point of a slab in our DFT code, 4 runs (72 to 126 atoms): 167 to 284 s each on 16 vCPUs (AMD EPYC, Intel Xeon)."]}